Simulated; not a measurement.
{"formula": "Ta3Mo8", "space_group": "C2/m", "property": "plasma frequency and Fermi velocity", "method": {"name": "r²SCAN", "program": "The DFT code and BoltzTraP2 26.3.1", "known_error": "In our tests on 28 metals, its plasma frequencies missed the measured ones by 13% in the median and were mostly too high, most of all in the magnets Fe and FeSn, at 1.7 and 2.6 times the measured."}, "notes": ["BoltzTraP2 interpolated the bands from 15594 irreducible k-points. The sums over the Fermi surface are at 300 K, without spin–orbit coupling. The plasma frequency is Drude's, unscreened. All electrons are taken to have one mean free path λ, which isn't calculated. Correlations that make electrons heavier are left out."], "values": {"plasma_frequency_eV": 6.53, "rms_fermi_velocity_1e5_m_per_s": 7.74, "resistivity_times_mean_free_path_1e-16_ohm_m2": 9.38, "lowest_plasma_frequency_eV": 6.26, "highest_plasma_frequency_eV": 6.79, "resistivity_times_mean_free_path_along_best_axis_1e-16_ohm_m2": 8.85, "resistivity_times_mean_free_path_along_worst_axis_1e-16_ohm_m2": 10.0}, "structure": {"cell": {"a": 13.147, "b": 4.502, "c": 6.96, "beta": 120.15}, "sites": [["Ta", "2a", 0, 0, 0], ["Ta", "4i", 0.2714, 0, 0.3633], ["Mo", "4i", 0.0879, 0, 0.4566], ["Mo", "4i", 0.1833, 0, 0.9052], ["Mo", "4i", 0.3637, 0, 0.8211], ["Mo", "4i", 0.4565, 0, 0.2714]], "relaxed_in": "r²SCAN", "starting_structure": "a guess, made by putting other elements into another crystal's structure, and relaxing or resizing it with learned potentials"}, "ground_state": {"method": "r²SCAN", "program": "dft", "energy_above_hull_meV_per_atom": 6, "magnetic_order": "none"}, "notes_on_the_results": {"notes": ["The plasma frequency is 6.79 eV along b, 6.53 at 19° from the normal to the ab plane and 6.26 at 19° from a, with a root mean square of 6.53. On their own k-mesh, these sums have 0.44 states per eV and atom at the Fermi level.", "The resistivity times λ is 8.85 × 10⁻¹⁶ Ω m² along b, 9.36 at 23° from [101] and 10.0 at 15° from [10−1], with a harmonic mean of 9.38."]}, "run_times": {"this_property": ["r²SCAN single point with band energies, 32 runs (11 atoms, 270 k-points): from 8 s (bands at 119 k-points) to 37 s (bands at 1,114 k-points) on 16 vCPUs, summing to 15 min.", "BoltzTraP2, band interpolation and Boltzmann transport, 4 runs (11 atoms): from 7 s (6 bands, 119 irreducible k-points) to 33 s (7 bands, 2,496 irreducible k-points) on 4 vCPUs (Intel Xeon), summing to 60 s.", "BoltzTraP2, band interpolation and Boltzmann transport, 2 runs (11 atoms, 7 bands): 2.2 min (7,454 irreducible k-points) and 16 min (15,594 irreducible k-points) on 32 vCPUs.", "Together these used 13 vCPU-hours."]}}